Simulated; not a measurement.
{"formula": "CuF3", "space_group": "P6_322", "property": "orbital make-up of the electronic states", "method": {"name": "r²SCAN, with Löwdin's projections of the states", "program": "our DFT code", "known_error": "In our tests on 61 crystals, our DFT code and VASP agreed within 0.05 eV on a centre and 1 point on a share nine times in ten, but another choice of orbitals often changes a share by 10 to 60% of itself, and typically moves a centre by 0.1 eV, or by 0.3 for an early metal's d and 0.7 for a metal's p."}, "notes": ["Our DFT code projects the states on free atoms' orbitals, made orthogonal by Löwdin's method, and our own script averages over energy, so counts and shares are approximate.", "A shell's centre is the mean energy of the middle 80% of its filled states, over all its element's atoms, and its marks are the means around their 10% and 90% points. Its count includes its share of the bonds, so a formally empty shell has one too.", "What a shell has below the lowest energy that is counted, as in the 2s bands of N, O and F, is left out, so its count can be short.", "Energies are from the valence-band top, and states are counted down to −12 eV. A shell may have gaps between its marks, so its centre is a mean and needn't be a level. Weight in a distant band can pull a mark far out, and the centre too.", "The shares of the highest filled and the lowest empty state are means over any states that are degenerate with them. Those within 0.3 eV can differ, since a flatter band nearby can outweigh that state.", "The rest of the states lies in shells that aren't named, such as most elements' outer s, or in no orbital, as between the atoms. Most metals' empty p shells aren't projected on, so their neighbours' counts and shares take in part of that weight.", "The remaining notes are on the crystal's structure and ground state.", "r²SCAN can choose the wrong magnetic order, or give one to a crystal that really has none."], "caution": "The crystal's structure or ground state is in some doubt; see the notes after the results.", "structure": {"cell": {"a": 4.673, "c": 4.417}, "sites": [["Cu", "2c", "1/3", "2/3", 0.25], ["F", "6g", 0.6551, 0, 0]], "relaxed_in": "r²SCAN", "starting_structure": "a guess, made by putting other elements into another crystal's structure, and relaxing or resizing it with learned potentials"}, "values": {"filled_shells": {"Cu 3d": {"electrons_per_atom": 8.7, "centre_eV": -3.19, "lower_mark_eV": -5.5, "upper_mark_eV": -0.7}, "F 2p": {"electrons_per_atom": 5.6, "centre_eV": -2.11, "lower_mark_eV": -4.9, "upper_mark_eV": -0.4}}, "shares_within_0.3_eV_of_the_valence_band_top_percent": {"F 2p": 74, "Cu 3d": 25, "the rest": 1}, "shares_within_0.3_eV_of_the_conduction_band_bottom_percent": {"Cu 3d": 58, "F 2p": 39, "the rest": 3}, "shares_of_the_highest_filled_state_percent": {"F 2p": 75, "Cu 3d": 24, "the rest": 1}, "shares_of_the_lowest_empty_state_percent": {"Cu 3d": 59, "F 2p": 37, "the rest": 4}}, "ground_state": {"method": "r²SCAN", "program": "our DFT code", "energy_above_hull_meV_per_atom": 21, "magnetic_order": "antiferromagnetic"}, "notes_on_the_results": {"notes": ["The remaining notes are on the crystal's structure and ground state.", "The crystal lies 21 meV per atom above another structure of this formula, one from our own calculations in space group R-3c.", "Without a U, the gap in r²SCAN of a compound with moments on an open d shell can be several times too narrow."]}, "run_times": {"this_property": ["Our DFT code, r²SCAN single point with density of states (8 atoms, 6×6×6 k-mesh, 2,548-point k-mesh for the density of states, spin-polarised): 28 s on 16 vCPUs (AMD EPYC)."]}}